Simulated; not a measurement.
{"formula": "Zn2AuGaTe4", "space_group": "I-42m", "property": "phonon spectrum", "method": {"name": "harmonic phonons by finite displacements in r²SCAN+rVV10", "program": "The DFT code for the forces and phonopy 4.13 for the interpolation, with our own scripts for the force constants and sums", "known_error": "In our tests of r²SCAN on insulators without moments, the highest optical frequency at Γ, without any longitudinal shift, was typically 1.3% from the measured one (91 crystals) and the entropy at 298 K 1.2% (62), with nine in ten within about 6 and 4%, but one soft polar mode was 30% too low."}, "notes": ["The force constants are from frozen waves at 4 distinct wavevectors, on a superlattice that is at least 12 Å across.", "The LO–TO splitting is from Born charges and ε∞ found by perturbation theory with r²SCAN.", "The optical frequencies at Γ are without the shift of the longitudinal modes.", "The sums over the modes are given whether or not the crystal survives to each temperature, and leave out anharmonicity and thermal expansion.", "An instability between the calculated wavevectors could be missed, as could a weak one to a uniform strain.", "The Debye temperature is that of a Debye spectrum with the same mean frequency, and can lie far from the usual one, which rests on the sound waves.", "The dispersion's lines are in the reciprocal axes of the conventional cell, and run from Γ up to the wave that doubles the primitive cell. A point with * is interpolated, which is least sure for the lowest branches, and can make a real mode imaginary. At ζ = 0 the longitudinal modes have their shift for that direction.", "Wavevectors q are in the reciprocal axes of the conventional cell.", "The values leave out spin–orbit coupling.", "The remaining notes are on the crystal's structure and ground state.", "Without spin–orbit coupling, a narrow gap in r²SCAN+rVV10 of a compound of Sb, Te, Hg or Tl can be too wide as well as too narrow.", "With spin–orbit coupling a gap in r²SCAN+rVV10 is usually too narrow, so it needn't be nearer the real one than the gap without."], "values": {"has_imaginary_modes": false, "highest_frequency_cm-1": 220, "optical_frequencies_at_gamma_cm-1": [33, 33, 46, 65, 69, 69, 119, 119, 129, 131, 140, 147, 174, 174, 176, 180, 180, 180, 202, 202, 212], "highest_longitudinal_frequency_at_gamma_cm-1": 220, "frequencies_at_zone_boundary_cm-1": {"q = (0, 0, 1)": [27, 27, 33, 45, 45, 52, 53, 53, 86, 98, 120, 120, 133, 143, 151, 172, 175, 175, 181, 181, 193, 208, 208, 218], "q = (1/2, 1/2, 0)": [28, 29, 29, 39, 43, 46, 61, 64, 103, 107, 109, 129, 130, 147, 149, 173, 174, 177, 178, 181, 184, 204, 208, 213], "q = (1/2, 0, 1/2)": [31, 34, 35, 49, 56, 59, 67, 69, 92, 97, 116, 121, 132, 139, 140, 169, 169, 175, 177, 187, 191, 205, 209, 213]}, "dispersion_cm-1": {"(ζ, 0, 0)": {"ζ = 0": [0, 0, 0, 33, 33, 46, 65, 69, 69, 119, 120, 129, 131, 140, 147, 174, 174, 176, 180, 180, 186, 202, 212, 214], "ζ = 1/4*": [23, 25, 33, 40, 47, 49, 60, 70, 71, 112, 119, 126, 136, 139, 142, 170, 172, 174, 179, 184, 188, 204, 209, 213], "ζ = 1/2*": [30, 34, 35, 49, 57, 60, 67, 68, 86, 105, 114, 118, 134, 138, 140, 169, 170, 176, 178, 186, 190, 205, 209, 212], "ζ = 3/4*": [30, 31, 34, 50, 54, 55, 57, 60, 91, 100, 116, 119, 135, 135, 147, 171, 176, 178, 180, 184, 187, 207, 210, 213], "ζ = 1": [27, 27, 33, 45, 45, 52, 53, 53, 86, 98, 120, 120, 133, 143, 151, 172, 175, 175, 181, 181, 193, 208, 208, 218]}, "(ζ, ζ, 0)": {"ζ = 0": [0, 0, 0, 33, 33, 46, 65, 69, 69, 119, 120, 129, 131, 140, 147, 174, 174, 176, 180, 180, 186, 202, 212, 214], "ζ = 1/8*": [16, 19, 29, 34, 40, 47, 62, 70, 70, 115, 118, 131, 133, 140, 144, 171, 174, 175, 180, 182, 187, 203, 210, 214], "ζ = 1/4*": [27, 31, 33, 36, 52, 56, 66, 67, 69, 109, 113, 132, 138, 138, 142, 170, 172, 176, 179, 184, 187, 205, 208, 212], "ζ = 3/8*": [29, 31, 32, 39, 50, 51, 59, 65, 90, 109, 110, 131, 132, 144, 146, 173, 173, 177, 178, 182, 185, 207, 207, 212], "ζ = 1/2": [28, 29, 29, 39, 43, 46, 61, 64, 103, 107, 109, 129, 130, 147, 149, 173, 174, 177, 178, 181, 184, 204, 208, 213]}, "(0, 0, ζ)": {"ζ = 0": [0, 0, 0, 33, 33, 46, 65, 69, 69, 119, 119, 131, 131, 140, 147, 174, 174, 180, 180, 180, 187, 202, 202, 220], "ζ = 1/4*": [12, 12, 23, 34, 34, 46, 63, 67, 67, 119, 119, 127, 132, 142, 145, 174, 174, 179, 180, 180, 188, 203, 203, 219], "ζ = 1/2*": [21, 21, 35, 37, 37, 53, 59, 62, 62, 120, 120, 120, 136, 139, 148, 175, 175, 177, 180, 180, 190, 205, 205, 219], "ζ = 3/4*": [26, 26, 35, 42, 42, 54, 57, 57, 72, 109, 120, 120, 135, 141, 150, 174, 175, 175, 180, 180, 192, 207, 207, 218], "ζ = 1": [27, 27, 33, 45, 45, 52, 53, 53, 86, 98, 120, 120, 133, 143, 151, 172, 175, 175, 181, 181, 193, 208, 208, 218]}}, "density_of_states": {"bin_width_cm-1": 20, "percent_of_modes": [0, 13, 13, 8, 2, 10, 11, 5, 16, 9, 12]}, "mean_frequency_cm-1": 121, "mean_frequency_by_element_cm-1": {"Zn": 137, "Au": 57, "Ga": 164, "Te": 119}, "debye_temperature_of_the_mean_frequency_K": 233, "widest_gap_cm-1": 18, "branch_groups": [{"branches": 15, "range_cm-1": [0, 151], "kinetic_energy_percent": {"Te": 58, "Au": 20, "Zn": 16}}, {"branches": 6, "range_cm-1": [169, 193], "kinetic_energy_percent": {"Zn": 60, "Te": 39}}, {"branches": 3, "range_cm-1": [202, 220], "kinetic_energy_percent": {"Ga": 66, "Te": 31}}], "zero_point_energy_meV_per_atom": 22.6, "vibrational_free_energy_meV_per_atom": {"50 K": 21, "100 K": 14, "200 K": -14, "298 K": -54, "600 K": -219, "1000 K": -498}, "vibrational_entropy_J_per_K_mol_atoms": {"50 K": 8.5, "100 K": 19.1, "200 K": 33.9, "298 K": 43.3, "600 K": 60.4, "1000 K": 73.1}, "isochoric_heat_capacity_J_per_K_mol_atoms": {"50 K": 11.3, "100 K": 18.9, "200 K": 23.1, "298 K": 24.1, "600 K": 24.7, "1000 K": 24.9}, "isochoric_specific_heat_at_298_K_J_per_g_K": 0.212, "mean_on_site_force_constant_N_per_m": {"Zn": 84, "Au": 56, "Ga": 128, "Te": 130}, "rms_displacement_along_one_axis_at_298_K_Å": {"Zn": 0.13, "Au": 0.166, "Ga": 0.113, "Te": 0.111}, "rms_displacement_along_one_axis_at_0_K_Å": {"Zn": 0.051, "Au": 0.046, "Ga": 0.046, "Te": 0.04}, "rms_displacement_by_axis_at_298_K_Å": {"Zn": {"c": 0.13, "perpendicular to c": 0.13}, "Au": {"c": 0.167, "perpendicular to c": 0.166}, "Ga": {"c": 0.111, "perpendicular to c": 0.114}, "Te": {"c": 0.112, "perpendicular to c": 0.11}}}, "structure": {"cell": {"a": 6.161, "c": 12.129}, "sites": [["Au", "2a", 0, 0, 0], ["Zn", "4d", 0, 0.5, 0.25], ["Ga", "2b", 0, 0, 0.5], ["Te", "8i", 0.2562, 0.2562, 0.1274]], "relaxed_in": "r²SCAN+rVV10", "starting_structure": "a guess, made by putting other elements into a known structure and scaling its cell"}, "ground_state": {"method": "r²SCAN+rVV10", "program": "dft", "energy_above_hull_meV_per_atom": 32, "magnetic_order": "none"}, "notes_on_the_results": {"notes": ["The zone's boundary is listed only where a wave doubles the cell. The softest mode there has 70% of its kinetic energy on Au and 26% on Te, and moves the atoms mostly perpendicular to c. Au moves furthest."]}, "run_times": {"this_property": ["r²SCAN+rVV10 single point (8 atoms, 256 k-points): 27 s on 4 vCPUs (AMD EPYC).", "r²SCAN+rVV10 single point, 34 runs: from 13 s (8 atoms, 256 k-points) to 48 s (16 atoms, 128 k-points) on 16 vCPUs, summing to 17 min.", "r²SCAN DFPT permittivity and Born charges with their ground state (8 atoms, 5×5×5 k-mesh, 7×7×7 k-mesh for the density and further k-points of its own for the field's response): 95 s on 16 vCPUs (AMD EPYC).", "phonopy, phonon spectrum and thermal properties from given force constants (8 atoms): 2 s on 4 vCPUs (AMD EPYC).", "phonopy, phonon density of states from given force constants (8 atoms): 2 s on 4 vCPUs (AMD EPYC).", "phonopy, phonon dispersion from given force constants (8 atoms): 2 s on 4 vCPUs (AMD EPYC).", "Together these used 5.0 vCPU-hours."]}}